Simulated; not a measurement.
{"material": "amorphous Si₆₀Ta₃₄Al₆ oxynitride with 10% N", "family": "silicate, aluminate and oxynitride glasses", "design": {"Al": 6, "Mg": 0, "Sr": 0, "La": 0, "Y": 0, "Sc": 0, "Ta": 34, "Ti": 0, "nitrogen": 10}, "nominal_atomic_percent": {"Si": 19.75, "Ta": 11.19, "Al": 1.98, "O": 60.38, "N": 6.71}, "method": "One small cell of this glass, which a learned potential quenched from the melt. r²SCAN in the DFT code relaxed the atoms without spin, in a cell whose volume the potential had set, and HSE06 was run on the result. A gap lies between a cell's highest filled and lowest empty levels at Γ, so tail and defect states count. The formation energy is from the elements' crystals and O₂ and N₂ molecules, with no correction. The quench is many orders of magnitude faster than any real melt's, and the glass has no hydrogen or pores, so a deposited film may be denser or lighter. This composition may crystallise, unmix or lose nitrogen when it is really melted.", "check_against_measurements": "None of these values has been checked against measurements.", "atoms_in_the_cell": {"Al": 2, "N": 5, "O": 48, "Si": 15, "Ta": 9}, "shows_crystalline_order": false, "formation_energy_ev_per_atom": -2.738, "r2scan_gap_ev": 3.238, "hse06_gap_ev": 4.29, "relaxation": {"converged": true, "steps": 14, "energy_change_ev": -0.357, "largest_force_left_ev_per_angstrom": 0.053}, "structure_from_the_learned_potential": {"cubic_cell_side_angstrom": 10.668, "positions_angstrom": {"Al": [[5.005, 6.162, 9.885], [5.173, 2.602, 2.895]], "N": [[5.029, 1.101, 9.32], [6.478, 9.345, 1.264], [4.254, 7.612, 5.921], [9.534, 2.606, 3.221], [4.621, 6.787, 8.221]], "O": [[3.517, 9.435, 8.117], [6.515, 5.329, 9.906], [9.55, 6.969, 6.533], [4.591, 1.578, 4.093], [3.134, 5.028, 6.65], [8.747, 4.02, 10.484], [3.509, 9.89, 4.668], [3.788, 3.251, 2.052], [6.013, 9.067, 7.598], [8.95, 9.146, 0.127], [4.129, 0.967, 6.573], [3.703, 4.989, 10.261], [6.232, 3.841, 3.557], [7.089, 3.043, 8.67], [5.932, 1.687, 1.628], [9.542, 8.23, 4.309], [4.093, 9.772, 0.98], [9.814, 10.151, 8.573], [8.186, 9.271, 6.244], [2.803, 2.721, 8.132], [1.451, 0.523, 7.593], [8.361, 7.597, 2.118], [7.371, 0.74, 10.048], [9.736, 1.182, 6.608], [0.082, 6.571, 2.818], [7.067, 0.785, 7.375], [0.867, 9.098, 10.167], [2.517, 0.587, 10.109], [8.743, 10.271, 2.44], [0.614, 5.524, 7.973], [1.202, 0.253, 1.936], [0.109, 9.34, 6.333], [0.275, 3.019, 8.678], [5.768, 5.264, 6.036], [4.656, 8.114, 3.116], [9.832, 7.454, 9.065], [4.864, 7.215, 0.605], [0.15, 0.766, 4.327], [8.33, 3.38, 5.599], [2.23, 7.622, 4.153], [6.016, 10.336, 5.26], [0.771, 3.434, 5.822], [8.363, 5.847, 4.036], [10.04, 1.44, 0.585], [8.608, 5.223, 8.21], [2.477, 5.771, 2.343], [1.961, 8.204, 1.644], [1.092, 3.833, 0.667]], "Si": [[3.69, 8.292, 4.464], [9.519, 8.462, 5.885], [1.625, 7.099, 2.757], [10.016, 8.957, 9.632], [6.633, 1.484, 8.756], [8.13, 9.078, 1.496], [5.03, 8.467, 1.559], [4.428, 6.044, 6.685], [9.828, 6.277, 7.967], [6.844, 10.046, 6.621], [9.265, 7.017, 3.309], [4.549, 8.335, 7.518], [4.541, 0.395, 5.125], [7.665, 4.438, 9.3], [10.645, 0.005, 7.268]], "Ta": [[2.833, 4.452, 1.101], [7.174, 4.637, 4.884], [10.089, 0.927, 2.552], [10.331, 3.033, 10.397], [10.01, 2.36, 5.115], [5.792, 0.384, 0.384], [2.084, 9.908, 0.693], [3.248, 0.74, 8.265], [1.669, 3.995, 7.391]]}}, "structure_relaxed_by_dft": {"cubic_cell_side_angstrom": 10.668, "positions_angstrom": {"Al": [[5.078, 6.119, 9.917], [5.011, 2.674, 2.976]], "N": [[5.03, 1.036, 9.269], [6.427, 9.425, 1.278], [4.331, 7.548, 5.939], [9.601, 2.581, 3.161], [4.644, 6.703, 8.245]], "O": [[3.474, 9.367, 8.128], [6.628, 5.35, 9.955], [9.574, 6.909, 6.496], [4.555, 1.484, 4.077], [3.202, 4.958, 6.605], [8.82, 3.896, 10.409], [3.554, 9.782, 4.666], [3.662, 3.657, 2.444], [5.955, 9.062, 7.68], [8.742, 9.016, 10.592], [4.146, 0.863, 6.569], [3.858, 4.87, 10.383], [6.266, 3.73, 3.63], [7.048, 3.09, 8.62], [5.523, 1.852, 1.532], [9.304, 8.302, 4.335], [4.016, 9.776, 1.023], [9.89, 10.133, 8.574], [8.173, 9.2, 6.452], [2.836, 2.689, 8.093], [1.464, 0.468, 7.509], [8.341, 7.628, 2.056], [7.329, 0.961, 10.206], [9.746, 1.131, 6.561], [0.017, 6.637, 2.966], [7.125, 0.748, 7.474], [0.737, 9.185, 10.453], [2.496, 0.59, 10.079], [8.832, 10.279, 2.238], [0.659, 5.428, 7.871], [1.427, 0.732, 1.972], [0.095, 9.283, 6.302], [0.308, 2.945, 8.561], [5.858, 5.219, 6.071], [4.658, 8.041, 3.083], [10.063, 7.445, 9.01], [4.874, 7.265, 0.548], [0.082, 0.635, 4.282], [8.421, 3.376, 5.583], [2.344, 7.364, 4.208], [6.069, 10.319, 5.315], [0.901, 3.285, 5.695], [8.272, 5.871, 3.993], [10.157, 1.345, 0.427], [8.666, 5.241, 8.227], [2.278, 6.18, 1.862], [1.657, 8.681, 2.121], [1.168, 3.773, 0.586]], "Si": [[3.746, 8.184, 4.47], [9.463, 8.424, 5.92], [1.517, 7.262, 2.825], [10.029, 8.94, 9.645], [6.623, 1.524, 8.79], [8.087, 9.096, 1.388], [5.016, 8.489, 1.548], [4.489, 5.988, 6.696], [9.916, 6.245, 7.939], [6.826, 10.013, 6.72], [9.16, 7.076, 3.32], [4.535, 8.272, 7.558], [4.571, 0.303, 5.119], [7.721, 4.428, 9.295], [10.649, 10.621, 7.227]], "Ta": [[2.786, 4.574, 1.138], [7.219, 4.594, 4.896], [10.179, 0.942, 2.473], [10.432, 2.957, 10.294], [10.06, 2.281, 5.048], [5.708, 0.465, 0.385], [2.034, 10.105, 0.818], [3.239, 0.671, 8.237], [1.727, 3.911, 7.281]]}}, "run_times": ["a learned potential's quench at 7 K/ps in LAMMPS, 4 melts to a run, 4 runs (401 atoms): 3,564 to 4,106 s each on 4 vCPUs (AMD EPYC).", "a learned potential's quench of 6 small cells in LAMMPS (79 atoms): 267 s on 4 vCPUs (AMD EPYC).", "r²SCAN relaxation, 6 runs (79 to 82 atoms): 32 to 123 s each on 16 vCPUs (AMD EPYC, Intel Xeon).", "r²SCAN single point, 6 runs (79 to 82 atoms): 12 to 17 s each on 16 vCPUs (Intel Xeon).", "HSE06 single point, 6 runs (79 to 82 atoms): 28 to 49 s each on 16 vCPUs (Intel Xeon)."]}